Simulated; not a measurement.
{"material": "Pnnm InS(100) on P2/c YTaO₄(010)", "family": "junctions of semiconductors and insulators", "design": {"substrate": "YTaO4", "film": "InS", "fit": 1}, "method": "One abrupt interface between two stoichiometric slabs in vacuum, at 0 K, with the film strained to the substrate. Indices are on the axes of each space group's standard setting. Each crystal was relaxed beforehand in r²SCAN+rVV10 in VASP. The learned potential PET-MAD ranked its faces and endings, and with D3 chose the arrangement, and but for magnetic metals and some other magnets set the film's thinning and inner displacements and each slab's far face, which DFT holds as they are. r²SCAN+rVV10 in our DFT code (PAW, 480 eV, dipole correction) relaxed up to 6 Å on each side of the interface, and the same atoms of each slab alone, for up to three pairs of endings. The values are those of the pair with the highest work of separation less the cost of its two cuts, which is the potential's less what the bare slabs gain in DFT. Band edges are those of the unstrained bulk crystals in HSE06, plus any spin–orbit shift from r²SCAN in VASP, lined up by the atoms' potentials in each slab's middle, and followed to the interface along any field there.", "check_against_measurements": {"summary": "The valence offsets were compared with published measurements on 103 pairs, whatever face was measured, and the conduction offsets on 40, many of them derived from measured gaps. They were 0.91 and 0.93 eV off (root mean square). Half of the valence offsets were within 0.38 eV, but 19 missed by over 1 eV, and the worst by 3.9 eV. Sorted afterwards, those with a face that is said to be made neutral by a partly filled plane, or with a warning of a field, did no better than predicting no change, and those with a gap of over 6 eV were about 1.2 eV off. The work and the dipole are unchecked. About a fifth of the library was added after this comparison: most of its magnets, ordered alloys and semimetals, every crystal of over 24 atoms, and those with Pr, Nd or a noble gas.", "properties": {"valence offset": {"bar": "missed, with a mean error in a change of 0.92 eV, against a bar of 0.35 and 1.76 for predicting no change", "least_change_taken_as_resolved": "0.95 eV"}, "conduction offset": {"bar": "missed, with a mean error in a change of 0.70 eV, against a bar of 0.35 and 1.42 for predicting no change", "least_change_taken_as_resolved": "0.95 eV"}}}, "warnings": ["Nothing tests how far the two crystals would react in time, or whether this interface could be grown. Other faces, endings or oxygen contents can give very different values."], "caution": "Some of these results are doubtful; see the notes after them.", "substrate": {"formula": "YTaO4", "space_group": "P2/c", "lattice_lengths_A": [5.108, 5.432, 5.293], "face": "(010)", "cells_in_the_ending": 1, "outer_planes_before_relaxing": "O₂, Y at 0.8 Å, Ta at 1.2 Å, O₂ at 1.9 Å", "on_the_relaxed_bare_face": "each element's outermost atom lies at a depth of 0.0 Å for O, 0.9 Å for Y and 1.1 Å for Ta", "hse06_gap_eV": 5.63, "r2scan_rvv10_gap_without_spin_orbit_coupling_eV": 4.56, "spin_orbit_coupling_included": true, "bare_ionisation_energy_eV": 8.67, "bare_electron_affinity_eV": 3.03}, "film": {"formula": "InS", "space_group": "Pnnm", "lattice_lengths_A": [4.488, 10.7, 3.954], "face": "(100)", "cells_in_the_ending": 1, "outer_planes_before_relaxing": "S, In at 1.6 Å, S at 2.2 Å, In at 2.7 Å (the cut goes through a plane of S₂, and leaves it partly filled, with S)", "on_the_relaxed_bare_face": "each element's outermost atom lies at a depth of 0.0 Å for S and 1.4 Å for In", "note": "The lattice lengths are the unstrained crystal's, and the bare levels the strained film's.", "hse06_gap_eV": 1.89, "r2scan_rvv10_gap_without_spin_orbit_coupling_eV": 1.48, "spin_orbit_coupling_included": true, "bare_ionisation_energy_eV": 7.51, "bare_electron_affinity_eV": 5.63}, "fit": "2 cells of InS(100) on 3 of YTaO₄(010), with [001] along [10-1], in 80.6 Å² and 224 atoms; the film is strained by −0.6% and −4.2% in the plane and +4.6% along its normal", "values": {"valence_offset_eV": 1.86, "conduction_offset_eV": -1.89, "work_of_separation_J_per_m2": 0.3, "shortest_distance_across_A": 2.22, "interface_dipole_eV": 0.71, "alignment": "straddling (type I), with the lower conduction edge in InS and the higher valence edge in InS"}, "standard_errors": {}, "definitions": {"valence_offset_eV": "The film's valence edge less the substrate's.", "conduction_offset_eV": "The film's conduction edge less the substrate's.", "work_of_separation_J_per_m2": "The energy to part the interface into two relaxed slabs, with the film still strained.", "shortest_distance_across_A": "The shortest distance between an atom of the substrate and one of the film.", "interface_dipole_eV": "How far joining raises the film's levels against the substrate's, from where a common vacuum level puts them."}, "search": ["the learned potential PET-MAD, with D3's dispersion, relaxed 32 placings, and has a work of separation of 0.31 J/m² for this one", "YTaO₄ ends, before relaxing and in one cell of its face, in O₂, Y at 0.8 Å, Ta at 1.2 Å, O₂ at 1.9 Å", "InS ends, before relaxing and in one cell of its face, in S, In at 1.6 Å, S at 2.2 Å, In at 2.7 Å (the cut goes through a plane of S₂, and leaves it partly filled, with S)"], "other_endings": [], "bonding": "shortest distance across 2.22 Å (In–O, the film's atom first); contacts within 1.17 times their covalent radii and 0.7 Å of both atoms' shortest: In–O 1.2 per nm² at 2.22 Å, S–Y 2.5 per nm² at 3.02–3.06 Å", "structure": {"cell_A": [[5.71, 5.258, 0.0], [-9.615, 5.258, 0.0], [0.0, 0.0, 61.44]], "symbols": "O O Y Ta O O O O Ta Y O O O O Y Ta O O O O Ta Y O O O O Y Ta O O O O Ta Y O O O O Y Ta O O O O Ta Y O O O O Y Ta O O O O Ta Y O O O O Y Ta O O O O Ta Y O O O O Y Ta O O O O Ta Y O O O O Y Ta O O O O Ta Y O O O O Y Ta O O O O Ta Y O O O O Y Ta O O O O Ta Y O O O O Y Ta O O O O Ta Y O O O O Y Ta O O O O Ta Y O O S In S In In S S In In S S In In S S In In S S In In S S In In S S In In S S In In S S In In S In S S In S In In S S In In S S In In S S In In S S In In S S In In S S In In S S In In S S In In S In S", "substrate_atoms": 144, "positions_from_the_learned_potential_A": [[-2.78, 7.66, 6.54], [-0.83, 5.49, 6.54], [-4.66, 3.95, 7.49], [-1.8, 6.57, 7.65], [-3.17, 5.34, 8.4], [-0.44, 7.81, 8.4], [-5.89, 5.2, 9.2], [-2.83, 7.95, 9.2], [-1.5, 9.2, 9.9], [0.75, 6.57, 10.25], [-0.33, 8.39, 11.08], [-8.39, 4.76, 11.08], [-2.98, 7.37, 11.99], [-0.62, 5.78, 11.99], [-4.66, 3.94, 12.81], [-1.8, 6.57, 13.2], [-3.13, 5.3, 13.92], [-0.47, 7.85, 13.92], [-5.88, 5.22, 14.6], [-2.83, 7.93, 14.6], [-1.5, 9.2, 15.32], [0.75, 6.57, 15.7], [-0.32, 8.41, 16.53], [-8.39, 4.74, 16.53], [-2.98, 7.37, 17.42], [-0.62, 5.78, 17.42], [-4.66, 3.94, 18.25], [-1.8, 6.57, 18.63], [-3.13, 5.3, 19.35], [-0.47, 7.85, 19.35], [-5.88, 5.22, 20.03], [-2.83, 7.93, 20.03], [-1.5, 9.2, 20.75], [0.75, 6.57, 21.14], [-0.32, 8.41, 21.96], [-8.39, 4.74, 21.96], [-2.99, 7.38, 22.88], [-0.64, 5.77, 22.89], [-4.64, 3.95, 23.7], [-1.83, 6.57, 24.08], [-3.11, 5.3, 24.78], [-0.49, 7.85, 24.78], [-5.83, 5.2, 25.57], [-2.88, 7.95, 25.57], [-7.23, 3.97, 26.22], [0.77, 6.56, 26.42], [-0.48, 8.13, 27.44], [-8.21, 5.02, 27.35], [1.73, 2.41, 6.54], [-5.93, 5.49, 6.54], [-4.06, 9.2, 7.49], [-6.91, 6.57, 7.65], [-8.28, 5.34, 8.4], [-5.55, 7.81, 8.4], [4.33, 5.2, 9.2], [1.68, 2.69, 9.2], [3.0, 3.94, 9.9], [-4.36, 6.57, 10.25], [-5.44, 8.39, 11.08], [1.83, 4.76, 11.08], [1.52, 2.11, 11.99], [-5.73, 5.78, 11.99], [-4.06, 9.2, 12.81], [-6.91, 6.57, 13.2], [-8.24, 5.3, 13.92], [-5.58, 7.85, 13.92], [4.34, 5.22, 14.6], [1.67, 2.67, 14.6], [3.01, 3.94, 15.32], [-4.36, 6.57, 15.7], [-5.43, 8.41, 16.53], [1.82, 4.74, 16.53], [1.52, 2.11, 17.42], [-5.73, 5.78, 17.42], [-4.06, 9.2, 18.25], [-6.91, 6.57, 18.63], [-8.24, 5.3, 19.35], [-5.58, 7.85, 19.35], [4.34, 5.22, 20.03], [1.67, 2.67, 20.03], [3.01, 3.94, 20.75], [-4.36, 6.57, 21.14], [-5.43, 8.41, 21.96], [1.82, 4.74, 21.96], [1.54, 2.12, 22.88], [-5.72, 5.76, 22.88], [-4.07, 9.19, 23.69], [-6.88, 6.58, 24.06], [-8.2, 5.27, 24.74], [-5.6, 7.86, 24.76], [4.36, 5.2, 25.53], [1.62, 2.71, 25.54], [2.97, 3.97, 26.27], [-4.36, 6.58, 26.68], [-5.71, 8.18, 27.42], [2.01, 5.06, 27.4], [-3.38, 2.41, 6.54], [4.28, 5.49, 6.54], [0.45, 3.95, 7.49], [-2.41, 1.32, 7.65], [1.94, 5.34, 8.4], [-1.04, 2.55, 8.4], [-0.78, 5.2, 9.2], [-3.43, 2.69, 9.2], [-2.1, 3.94, 9.9], [0.15, 1.32, 10.25], [-0.93, 3.13, 11.08], [-3.28, 4.76, 11.08], [-3.59, 2.11, 11.99], [4.49, 5.78, 11.99], [0.45, 3.94, 12.81], [3.31, 6.57, 13.2], [1.97, 5.3, 13.92], [-1.07, 2.59, 13.92], [-0.77, 5.22, 14.6], [-3.43, 2.67, 14.6], [-2.1, 3.94, 15.32], [0.15, 1.31, 15.7], [-0.92, 3.15, 16.53], [-3.28, 4.74, 16.53], [-3.59, 2.11, 17.42], [4.49, 5.78, 17.42], [0.45, 3.94, 18.25], [3.31, 6.57, 18.63], [1.97, 5.3, 19.35], [-1.07, 2.59, 19.35], [-0.77, 5.22, 20.03], [-3.43, 2.67, 20.03], [-2.1, 3.94, 20.75], [0.15, 1.31, 21.14], [-0.92, 3.15, 21.96], [-3.28, 4.74, 21.96], [-3.58, 2.14, 22.86], [4.48, 5.75, 22.86], [0.45, 3.94, 23.68], [-2.4, 1.32, 24.04], [1.97, 5.33, 24.73], [-1.07, 2.57, 24.74], [-0.72, 5.17, 25.57], [-3.46, 2.7, 25.54], [-2.09, 3.93, 26.3], [0.13, 1.33, 26.43], [-1.12, 2.83, 27.42], [-3.04, 4.96, 27.46], [-0.8, 2.48, 54.9], [3.63, 6.26, 53.51], [-4.47, 9.81, 52.33], [-3.39, 2.61, 51.55], [-8.65, 5.75, 50.76], [-2.88, 4.91, 50.6], [-0.65, 2.28, 49.85], [-4.3, 6.54, 49.3], [3.47, 6.41, 48.22], [-5.4, 4.87, 47.72], [-4.56, 9.88, 47.52], [-3.82, 3.07, 47.0], [-8.62, 5.69, 45.9], [-2.61, 4.62, 45.37], [-0.59, 2.24, 45.18], [-4.2, 6.42, 44.65], [3.47, 6.42, 43.55], [-5.4, 4.87, 43.03], [-4.56, 9.88, 42.83], [-3.82, 3.07, 42.3], [-8.62, 5.69, 41.21], [-2.61, 4.62, 40.68], [-0.59, 2.24, 40.48], [-4.2, 6.42, 39.96], [3.47, 6.42, 38.86], [-5.4, 4.87, 38.33], [-4.56, 9.88, 38.14], [-3.82, 3.07, 37.61], [-8.62, 5.69, 36.51], [-2.6, 4.62, 35.99], [-0.6, 2.19, 35.69], [-4.19, 6.39, 35.26], [3.38, 6.49, 34.11], [-5.44, 4.88, 33.64], [4.5, 5.25, 32.27], [-3.86, 3.1, 32.76], [-8.19, 5.09, 31.7], [-2.51, 4.52, 31.16], [-4.12, 6.32, 30.59], [-5.97, 5.63, 29.17], [2.05, 5.11, 54.9], [0.77, 3.63, 53.51], [-7.33, 7.18, 52.33], [-0.54, 5.24, 51.55], [-5.8, 8.38, 50.76], [-0.02, 7.54, 50.6], [2.21, 4.9, 49.85], [-1.45, 9.17, 49.3], [0.61, 3.78, 48.22], [-2.55, 7.5, 47.72], [-7.42, 7.25, 47.52], [-0.96, 5.7, 47.0], [-5.77, 8.32, 45.9], [0.24, 7.25, 45.37], [2.26, 4.86, 45.18], [-1.34, 9.05, 44.65], [0.61, 3.79, 43.55], [-2.55, 7.5, 43.03], [-7.42, 7.25, 42.83], [-0.96, 5.7, 42.3], [-5.77, 8.32, 41.21], [0.24, 7.25, 40.68], [2.26, 4.86, 40.48], [-1.34, 9.05, 39.96], [0.61, 3.79, 38.86], [-2.55, 7.5, 38.33], [-7.42, 7.25, 38.14], [-0.96, 5.7, 37.61], [-5.77, 8.32, 36.51], [0.25, 7.25, 36.0], [2.3, 4.84, 35.7], [-1.33, 9.04, 35.28], [0.53, 3.89, 34.14], [-2.59, 7.56, 33.65], [1.85, 2.19, 32.94], [-0.97, 5.77, 32.72], [-5.54, 8.1, 32.13], [0.43, 7.08, 31.06], [-0.89, 8.56, 29.54], [-3.22, 8.03, 29.12]], "relaxed_positions_A": [[-2.78, 7.66, 6.54], [-0.83, 5.49, 6.54], [-4.66, 3.95, 7.49], [-1.8, 6.57, 7.65], [-3.17, 5.34, 8.4], [-0.44, 7.81, 8.4], [-5.89, 5.2, 9.2], [-2.83, 7.95, 9.2], [-1.5, 9.2, 9.9], [0.75, 6.57, 10.25], [-0.33, 8.39, 11.08], [-8.39, 4.76, 11.08], [-2.98, 7.37, 11.99], [-0.62, 5.78, 11.99], [-4.66, 3.94, 12.81], [-1.8, 6.57, 13.2], [-3.13, 5.3, 13.92], [-0.47, 7.85, 13.92], [-5.88, 5.22, 14.6], [-2.83, 7.93, 14.6], [-1.5, 9.2, 15.32], [0.75, 6.57, 15.7], [-0.32, 8.41, 16.53], [-8.39, 4.74, 16.53], [-2.98, 7.37, 17.42], [-0.62, 5.78, 17.42], [-4.66, 3.94, 18.25], [-1.8, 6.57, 18.63], [-3.13, 5.3, 19.35], [-0.47, 7.85, 19.35], [-5.88, 5.22, 20.03], [-2.83, 7.93, 20.03], [-1.5, 9.2, 20.75], [0.75, 6.57, 21.14], [-0.32, 8.41, 21.96], [-8.39, 4.74, 21.96], [-2.98, 7.38, 22.87], [-0.64, 5.77, 22.88], [-4.65, 3.95, 23.7], [-1.83, 6.56, 24.08], [-3.11, 5.28, 24.77], [-0.48, 7.84, 24.77], [-5.83, 5.21, 25.55], [-2.86, 7.93, 25.55], [-7.22, 3.96, 26.22], [0.77, 6.56, 26.42], [-0.48, 8.14, 27.43], [-8.21, 5.01, 27.34], [1.73, 2.41, 6.54], [-5.93, 5.49, 6.54], [-4.06, 9.2, 7.49], [-6.91, 6.57, 7.65], [-8.28, 5.34, 8.4], [-5.55, 7.81, 8.4], [4.33, 5.2, 9.2], [1.68, 2.69, 9.2], [3.0, 3.94, 9.9], [-4.36, 6.57, 10.25], [-5.44, 8.39, 11.08], [1.83, 4.76, 11.08], [1.52, 2.11, 11.99], [-5.73, 5.78, 11.99], [-4.06, 9.2, 12.81], [-6.91, 6.57, 13.2], [-8.24, 5.3, 13.92], [-5.58, 7.85, 13.92], [4.34, 5.22, 14.6], [1.67, 2.67, 14.6], [3.01, 3.94, 15.32], [-4.36, 6.57, 15.7], [-5.43, 8.41, 16.53], [1.82, 4.74, 16.53], [1.52, 2.11, 17.42], [-5.73, 5.78, 17.42], [-4.06, 9.2, 18.25], [-6.91, 6.57, 18.63], [-8.24, 5.3, 19.35], [-5.58, 7.85, 19.35], [4.34, 5.22, 20.03], [1.67, 2.67, 20.03], [3.01, 3.94, 20.75], [-4.36, 6.57, 21.14], [-5.43, 8.41, 21.96], [1.82, 4.74, 21.96], [1.54, 2.12, 22.88], [-5.72, 5.76, 22.86], [-4.06, 9.19, 23.7], [-6.88, 6.58, 24.06], [-8.2, 5.26, 24.73], [-5.6, 7.86, 24.75], [4.36, 5.21, 25.52], [1.62, 2.7, 25.54], [2.98, 3.96, 26.26], [-4.35, 6.57, 26.68], [-5.7, 8.18, 27.41], [2.01, 5.05, 27.39], [-3.38, 2.41, 6.54], [4.28, 5.49, 6.54], [0.45, 3.95, 7.49], [-2.41, 1.32, 7.65], [1.94, 5.34, 8.4], [-1.04, 2.55, 8.4], [-0.78, 5.2, 9.2], [-3.43, 2.69, 9.2], [-2.1, 3.94, 9.9], [0.15, 1.32, 10.25], [-0.93, 3.13, 11.08], [-3.28, 4.76, 11.08], [-3.59, 2.11, 11.99], [4.49, 5.78, 11.99], [0.45, 3.94, 12.81], [3.31, 6.57, 13.2], [1.97, 5.3, 13.92], [-1.07, 2.59, 13.92], [-0.77, 5.22, 14.6], [-3.43, 2.67, 14.6], [-2.1, 3.94, 15.32], [0.15, 1.31, 15.7], [-0.92, 3.15, 16.53], [-3.28, 4.74, 16.53], [-3.59, 2.11, 17.42], [4.49, 5.78, 17.42], [0.45, 3.94, 18.25], [3.31, 6.57, 18.63], [1.97, 5.3, 19.35], [-1.07, 2.59, 19.35], [-0.77, 5.22, 20.03], [-3.43, 2.67, 20.03], [-2.1, 3.94, 20.75], [0.15, 1.31, 21.14], [-0.92, 3.15, 21.96], [-3.28, 4.74, 21.96], [-3.57, 2.14, 22.85], [4.48, 5.75, 22.85], [0.45, 3.94, 23.69], [-2.4, 1.32, 24.04], [1.97, 5.32, 24.72], [-1.07, 2.57, 24.73], [-0.72, 5.18, 25.56], [-3.45, 2.68, 25.53], [-2.08, 3.92, 26.28], [0.14, 1.32, 26.44], [-1.11, 2.82, 27.4], [-3.04, 4.95, 27.44], [-0.85, 2.55, 55.0], [3.58, 6.33, 53.61], [-4.52, 9.88, 52.43], [-3.44, 2.68, 51.64], [-8.7, 5.82, 50.86], [-2.93, 4.98, 50.69], [-0.7, 2.34, 49.95], [-4.35, 6.61, 49.4], [3.41, 6.48, 48.31], [-5.45, 4.94, 47.81], [-4.62, 9.95, 47.62], [-3.87, 3.14, 47.09], [-8.67, 5.76, 46.0], [-2.66, 4.69, 45.47], [-0.64, 2.3, 45.27], [-4.25, 6.49, 44.74], [3.42, 6.49, 43.65], [-5.45, 4.94, 43.12], [-4.62, 9.95, 42.93], [-3.87, 3.14, 42.4], [-8.67, 5.76, 41.3], [-2.66, 4.69, 40.77], [-0.64, 2.3, 40.58], [-4.25, 6.49, 40.05], [3.42, 6.49, 38.96], [-5.45, 4.94, 38.43], [-4.62, 9.95, 38.23], [-3.87, 3.14, 37.71], [-8.67, 5.76, 36.61], [-2.67, 4.71, 36.09], [-0.65, 2.27, 35.83], [-4.24, 6.48, 35.33], [3.33, 6.55, 34.25], [-5.47, 4.92, 33.71], [4.55, 5.23, 32.55], [-3.88, 3.14, 32.83], [-8.18, 5.13, 31.78], [-2.55, 4.56, 31.24], [-4.16, 6.37, 30.63], [-5.93, 5.63, 29.13], [2.0, 5.18, 55.0], [0.72, 3.7, 53.61], [-7.38, 7.25, 52.43], [-0.59, 5.31, 51.64], [-5.85, 8.45, 50.86], [-0.07, 7.61, 50.69], [2.16, 4.97, 49.95], [-1.5, 9.24, 49.4], [0.56, 3.85, 48.31], [-2.6, 7.56, 47.81], [-7.47, 7.32, 47.62], [-1.01, 5.77, 47.09], [-5.82, 8.39, 46.0], [0.19, 7.32, 45.47], [2.21, 4.93, 45.27], [-1.39, 9.12, 44.74], [0.56, 3.86, 43.65], [-2.6, 7.56, 43.12], [-7.47, 7.32, 42.93], [-1.01, 5.77, 42.4], [-5.82, 8.39, 41.3], [0.19, 7.32, 40.77], [2.21, 4.93, 40.58], [-1.39, 9.12, 40.05], [0.56, 3.86, 38.96], [-2.6, 7.56, 38.43], [-7.47, 7.32, 38.23], [-1.01, 5.77, 37.71], [-5.82, 8.39, 36.61], [0.18, 7.34, 36.11], [2.23, 4.92, 35.85], [-1.39, 9.12, 35.35], [0.49, 3.94, 34.25], [-2.6, 7.6, 33.71], [1.88, 2.18, 33.22], [-1.01, 5.8, 32.79], [-5.58, 8.11, 32.21], [0.4, 7.12, 31.13], [-0.9, 8.59, 29.56], [-3.19, 7.98, 29.09]], "largest_force_eV_per_A": 0.062}, "notes_on_the_results": {"warnings": ["InS's bare levels, and so the dipole, are those of its partly filled plane, and may be far from a real surface's. So may the line-up, where the crystals hardly bond.", "The joined cell has rearranged, moving an atom of In in InS by 1.3 Å, and another search could end elsewhere."]}, "run_times": ["structure search with the learned potential PET-MAD and D3 (224 atoms): 706 s on 16 vCPUs (AMD EPYC).", "r²SCAN+rVV10 potentials and edges of a bulk crystal in our DFT code, 2 runs (8 to 12 atoms): 4 to 10 s each on 16 vCPUs (AMD EPYC, Intel Xeon).", "HSE06 band edges of a bulk crystal in our DFT code, 2 runs (8 to 12 atoms): 8 to 12 s each on 16 vCPUs (AMD EPYC).", "r²SCAN+rVV10 relaxation of a slab in our DFT code, 3 runs (80 to 224 atoms): 78 to 1,597 s each on 16 vCPUs (Intel Xeon).", "r²SCAN+rVV10 single point of a slab in our DFT code, 3 runs (80 to 224 atoms): 60 to 250 s each on 16 vCPUs (Intel Xeon)."]}